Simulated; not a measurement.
{"series": "added HCl (1/6 for each (1×1) cell), on bare (110) faces of the class: oxide", "what_changes": "the material, and with it the slab's cell and thickness", "about": "These values are gathered from the members' own records, and the series may have further members that aren't given here. A pair of members is compared in the methods that have both. The methods disagree on it if two put it in opposite orders, each by more than any stated margin, and it's otherwise too close to tell if one is within that margin. Signs are counted likewise. A percentage is null where the mean size is within the margin. Agreement between methods doesn't show that they're right.", "quantities": [{"quantity": "the mean energy of HCl(g) → HCl(surface, split or whole), in eV", "methods_and_checks": ["r²SCAN+rVV10, on the lowest structures that a search on learned potentials and DFT's relaxations found. A mean or a change counts from the starting surface. RPBE, rev-vdW-DF2 and HSE06 are single points on the r²SCAN+rVV10 structures and lattice, and of those only rev-vdW-DF2 has dispersion. The cell keeps the untreated lattice, so a modified layer can be strained. Energies have no zero-point, thermal or spin–orbit terms, and none is a barrier. These values haven't been checked against measurements."], "members": [{"member": "bare rutile GeO₂(110), at 0.9 per nm²", "note": "The added atoms lie on the surface, and break none of its back bonds. Still whole: 0 of the 1 HCl.", "r²SCAN+rVV10": -1.84, "RPBE": -0.93, "rev-vdW-DF2": -1.58, "HSE06": -1.5}, {"member": "bare rutile SnO₂(110), at 0.8 per nm²", "note": "The added atoms lie on the surface, and break none of its back bonds. Still whole: 0 of the 1 HCl.", "r²SCAN+rVV10": -2.47, "RPBE": -1.54, "rev-vdW-DF2": -2.12, "HSE06": -2.16}, {"member": "bare rutile TiO₂(110), at 0.9 per nm²", "note": "The added atoms lie on the surface, and break none of its back bonds. Still whole: 0 of the 1 HCl.", "r²SCAN+rVV10": -1.54, "RPBE": -0.71, "rev-vdW-DF2": -1.33, "HSE06": -1.23}], "agreement": {"margin": 0.03, "all methods": {"on_each_member's_sign": {"agree": 3, "disagree": 0}, "on_each_pair's_order": {"agree": 3, "disagree": 0}}, "RPBE against r²SCAN+rVV10": {"on_each_member's_sign": {"agree": 3, "disagree": 0}, "on_each_pair's_order": {"agree": 3, "disagree": 0}, "mean_difference": 0.89, "mean_absolute_difference_as_percent_of_the_mean_size": 45.6, "mean_absolute_difference_in_changes_between_members_as_percent_of_their_mean_size": 10.8}, "rev-vdW-DF2 against r²SCAN+rVV10": {"on_each_member's_sign": {"agree": 3, "disagree": 0}, "on_each_pair's_order": {"agree": 3, "disagree": 0}, "mean_difference": 0.273, "mean_absolute_difference_as_percent_of_the_mean_size": 14.0, "mean_absolute_difference_in_changes_between_members_as_percent_of_their_mean_size": 15.1}, "HSE06 against r²SCAN+rVV10": {"on_each_member's_sign": {"agree": 3, "disagree": 0}, "on_each_pair's_order": {"agree": 3, "disagree": 0}, "mean_difference": 0.32, "mean_absolute_difference_as_percent_of_the_mean_size": 16.4, "mean_absolute_difference_in_changes_between_members_as_percent_of_their_mean_size": 3.2}}}, {"quantity": "the rise of the vacuum level over the slab's inside, in eV", "methods_and_checks": ["r²SCAN+rVV10, on the lowest structures that a search on learned potentials and DFT's relaxations found. A mean or a change counts from the starting surface. RPBE, rev-vdW-DF2 and HSE06 are single points on the r²SCAN+rVV10 structures and lattice, and of those only rev-vdW-DF2 has dispersion. The cell keeps the untreated lattice, so a modified layer can be strained. Energies have no zero-point, thermal or spin–orbit terms, and none is a barrier. These values haven't been checked against measurements."], "members": [{"member": "bare rutile GeO₂(110), at 0.9 per nm²", "r²SCAN+rVV10": -0.12, "RPBE": -0.09, "rev-vdW-DF2": -0.12, "HSE06": -0.13}, {"member": "bare rutile SnO₂(110), at 0.8 per nm²", "r²SCAN+rVV10": -0.01, "RPBE": 0.03, "rev-vdW-DF2": 0.0, "HSE06": -0.01}, {"member": "bare rutile TiO₂(110), at 0.9 per nm²", "r²SCAN+rVV10": 0.14, "RPBE": 0.17, "rev-vdW-DF2": 0.12, "HSE06": 0.15}], "agreement": {"margin": 0.03, "all methods": {"on_each_member's_sign": {"agree": 2, "disagree": 0, "too_close_to_tell": 1}, "on_each_pair's_order": {"agree": 3, "disagree": 0}}, "RPBE against r²SCAN+rVV10": {"on_each_member's_sign": {"agree": 2, "disagree": 0, "too_close_to_tell": 1}, "on_each_pair's_order": {"agree": 3, "disagree": 0}, "mean_difference": 0.0333, "mean_absolute_difference_as_percent_of_the_mean_size": 37.0, "mean_absolute_difference_in_changes_between_members_as_percent_of_their_mean_size": 3.8}, "rev-vdW-DF2 against r²SCAN+rVV10": {"on_each_member's_sign": {"agree": 2, "disagree": 0, "too_close_to_tell": 1}, "on_each_pair's_order": {"agree": 3, "disagree": 0}, "mean_difference": -0.00333, "mean_absolute_difference_as_percent_of_the_mean_size": 11.1, "mean_absolute_difference_in_changes_between_members_as_percent_of_their_mean_size": 11.5}, "HSE06 against r²SCAN+rVV10": {"on_each_member's_sign": {"agree": 2, "disagree": 0, "too_close_to_tell": 1}, "on_each_pair's_order": {"agree": 3, "disagree": 0}, "mean_difference": 0.0, "mean_absolute_difference_as_percent_of_the_mean_size": 7.4, "mean_absolute_difference_in_changes_between_members_as_percent_of_their_mean_size": 7.7}}}]}